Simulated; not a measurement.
{"series": "Adsorption of the halogens on hydroxylated anatase TiO₂(001), with 4.7 terminal OH per nm²", "what_changes": "the halogen", "about": "These values are gathered from the members' own records, and the series may have further members that aren't given here. A pair of members is compared in the methods that have both. The methods disagree on it if two put it in opposite orders, each by more than any stated margin, and it's otherwise too close to tell if one is within that margin. Signs are counted likewise. A percentage is null where the mean size is within the margin. Agreement between methods doesn't show that they're right.", "quantities": [{"quantity": "adsorption energy, in eV", "methods_and_checks": ["Plane-wave PAW DFT, with one adsorbate in a periodic slab's cell. A learned potential proposed the poses, r²SCAN+rVV10 relaxed the best, and the other functionals took its lowest structure, which they relaxed again on metals and left as it was elsewhere, so another form may be lower in them. Each value is for the lowest structure found in which the adsorbate stays whole, counted from the clean slab and the free adsorbate, and is negative for binding. A member that reacted in every start, or in effect in its lowest structure, is missing. Reactions weren't searched for and no barrier was calculated, so a member with no remark on a lower product may be only metastable too. Members can also differ in their cell, as each one's coverage shows, and unlike surfaces in their slab's thickness and in how fully they're ended."], "members": [{"member": "F2", "note": "0.8 per nm²; hydrogen-bonded; the search also met a lower product of a reaction, at -2.27 eV in r²SCAN+rVV10; its class is unchecked against measurements", "r²SCAN+rVV10": -0.25, "rev-vdW-DF2": -0.28, "RPBE-D3": -0.2, "HSE06-D3": 0.05, "ωB97M-V": 0.09}, {"member": "Cl2", "note": "0.8 per nm²; hydrogen-bonded; its class is unchecked against measurements", "r²SCAN+rVV10": -0.35, "rev-vdW-DF2": -0.3, "RPBE-D3": -0.27, "HSE06-D3": -0.3, "ωB97M-V": -0.22}, {"member": "Br2", "note": "0.8 per nm²; Br partly bonded to the surface's O at 2.51 Å, hydrogen-bonded; its class is unchecked against measurements", "r²SCAN+rVV10": -0.44, "rev-vdW-DF2": -0.38, "RPBE-D3": -0.36, "HSE06-D3": -0.43, "ωB97M-V": -0.28}], "agreement": {"margin": 0.05, "all methods": {"on_each_member's_sign": {"agree": 2, "disagree": 1}, "on_each_pair's_order": {"agree": 2, "disagree": 0, "too_close_to_tell": 1}}, "rev-vdW-DF2 against r²SCAN+rVV10": {"on_each_member's_sign": {"agree": 3, "disagree": 0}, "on_each_pair's_order": {"agree": 2, "disagree": 0, "too_close_to_tell": 1}, "mean_difference": 0.0267, "mean_absolute_difference_as_percent_of_the_mean_size": 13.5, "mean_absolute_difference_in_changes_between_members_as_percent_of_their_mean_size": 47.4}, "RPBE-D3 against r²SCAN+rVV10": {"on_each_member's_sign": {"agree": 3, "disagree": 0}, "on_each_pair's_order": {"agree": 3, "disagree": 0}, "mean_difference": 0.07, "mean_absolute_difference_as_percent_of_the_mean_size": 20.2, "mean_absolute_difference_in_changes_between_members_as_percent_of_their_mean_size": 15.8}, "HSE06-D3 against r²SCAN+rVV10": {"on_each_member's_sign": {"agree": 2, "disagree": 0, "too_close_to_tell": 1}, "on_each_pair's_order": {"agree": 3, "disagree": 0}, "mean_difference": 0.12, "mean_absolute_difference_as_percent_of_the_mean_size": 34.6, "mean_absolute_difference_in_changes_between_members_as_percent_of_their_mean_size": 152.6}, "ωB97M-V against r²SCAN+rVV10": {"on_each_member's_sign": {"agree": 2, "disagree": 1}, "on_each_pair's_order": {"agree": 3, "disagree": 0}, "mean_difference": 0.21, "mean_absolute_difference_as_percent_of_the_mean_size": 60.6, "mean_absolute_difference_in_changes_between_members_as_percent_of_their_mean_size": 110.5}}}]}